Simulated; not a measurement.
{"property": "energy of slip along a plane", "host": "GaAs", "host_structure": "zinc-blende", "slip": "slip by 1/6[1 1 -2] on (1 1 1), in the glide set", "series": ["The slip by 1/6[1 1 -2] on (1 1 1), in the glide set in zinc-blende crystals", "Slip in zinc-blende GaAs"], "definition": "It's the generalised stacking-fault energy: the excess over the perfect crystal, for each unit of area, as the crystal above a plane slips on that below. Its highest value is the unstable fault energy, and isn't a dislocation's Peierls barrier. On the straight path the atoms and the cell relax only along the normal. No atom relaxes along the vector, and the plane keeps its smallest cell, so a lower route may exist.", "method": "r²SCAN, with plane waves and PAW, in a leaning periodic cell of 14 atoms with no vacuum, and one slip plane in its 23 Å. The learned potential PET-MAD mapped 99 shifts, up to 0.8 Å to either side of the straight path. It found no route over 4% lower, and r²SCAN's top fell by under 2% when it was shaken and freed sideways. The plane waves faded out smoothly about a cutoff of 390 eV, with Gaussian smearing of 0.05 eV, and energies are taken to zero width. It was relaxed on 7×7×1 (generalised) k-points, and its energy is on 12×12×1 (generalised). The DFT code's search for lower electronic states ran on each final structure, and included magnetic ones. HSE06, PBEsol and LDA repeated the highest points and the end as single points on r²SCAN's structures, at 300, 300 and 300 eV. The structures were scaled by 0.999 for PBEsol and 0.989 for LDA, which brings the pure host to that functional's own volume. HSE06 took the coarser mesh, and its energies add r²SCAN's change from that to the finer one. There is no spin–orbit coupling, and no vibration or temperature. Neighbours are listed out to 2.99 Å, or to 1.22 times the nearest one's distance if that is more.", "known_errors": "The energy of slip hasn't been checked against measurements. Cells half as long again moved six curves' tops by 0.3% on average. A search on a wider grid, with about four times the points, found no lower unbroken path for any of 20 curves drawn at random.", "geometry_r2SCAN": {"vector_in_the_printed_cells_ang": [2.004, 1.157, 0.0], "its_length_ang": 2.314, "gap_between_the_atomic_planes_ang": 0.818}, "straight_path": {"highest_energy_mJ_per_m2": {"r2SCAN": 1332, "HSE06": 1341, "PBEsol": 1292, "LDA": 1358}, "agreement": "The methods agree on the sign. They span 66, or 5% of their mean size.", "its_share_of_the_vector": 0.5, "steepest_slope_r2SCAN_GPa": 18.82, "curve_r2SCAN": {"share_of_the_vector": [0.1, 0.2, 0.3, 0.4, 0.5, 0.6, 0.7, 0.8, 0.9, 1.0], "energy_mJ_per_m2": [211, 629, 1009, 1250, 1332, 1262, 1034, 666, 259, 52.5], "restoring_stress_GPa": [15.87, 18.46, 13.74, 6.95, 0.28, -6.39, -13.19, -17.93, -15.49, 0.0], "expansion_along_the_normal_ang": [0.04, 0.12, 0.18, 0.24, 0.25, 0.24, 0.19, 0.13, 0.08, 0.04], "gap_on_the_mesh_eV": [1.05, 0.49, 0.17, 0.05, 0.03, 0.09, 0.24, 0.55, 0.99, 1.28], "shortest_distance_across_the_plane_ang": ["As–Ga 2.37", "As–Ga 2.33", "As–Ga 2.31", "As–Ga 2.31", "As–Ga 2.31", "As–Ga 2.31", "As–Ga 2.31", "As–Ga 2.33", "As–Ga 2.37", "As–Ga 2.46"]}, "at_the_highest_point_r2SCAN": {"on_the_coarser_mesh_mJ_per_m2": 1361, "nearest_inequivalent_atoms": [{"element": "As", "height_ang": -3.81, "neighbours_ang": "4 Ga at 2.453", "bader_charge_e": -0.76}, {"element": "Ga", "height_ang": -2.99, "neighbours_ang": "1 As at 2.421, 3 As at 2.454", "bader_charge_e": 0.8}, {"element": "As", "height_ang": -0.57, "neighbours_ang": "2 Ga at 2.306, 1 Ga at 2.421", "bader_charge_e": -0.81}, {"element": "Ga", "height_ang": 0.57, "neighbours_ang": "2 As at 2.306, 1 As at 2.424", "bader_charge_e": 0.76}, {"element": "As", "height_ang": 3.0, "neighbours_ang": "1 Ga at 2.424, 3 Ga at 2.454", "bader_charge_e": -0.76}, {"element": "Ga", "height_ang": 3.81, "neighbours_ang": "1 As at 2.449, 3 As at 2.454", "bader_charge_e": 0.78}], "cell_ang": [[4.008, 0.0, 0.0], [2.004, 3.471, 0.0], [-1.002, 1.735, 23.159]], "atoms_ang": ["Ga 2.004 1.157 0.341", "As 2.004 1.157 2.791", "Ga 4.008 2.314 3.614", "As 4.008 2.314 6.064", "Ga 2.004 3.471 6.881", "As 2.004 3.471 9.302", "Ga 3.006 1.735 10.443", "As 3.006 1.735 12.868", "Ga 1.002 2.892 13.686", "As 1.002 2.892 16.135", "Ga 3.006 4.049 16.958", "As 3.006 4.049 19.406", "Ga 3.006 1.735 20.229", "As 3.006 1.735 22.678"]}}, "energy_at_the_straight_path's_end_mJ_per_m2": {"r2SCAN": 52.5, "PBEsol": 48.0, "LDA": 50.9}, "perfect_crystal_r2SCAN": {"space_group": "F-43m (216)", "unstrained_cell_to_which_the_indices_refer": {"a_ang": 5.668, "b_ang": 5.668, "c_ang": 5.668, "alpha": 90.0, "beta": 90.0, "gamma": 90.0}, "bulk_modulus_at_fixed_shape_and_sites_GPa": 72, "unstrained_gap_eV": 0.96, "atoms": [{"element": "Ga", "neighbours_ang": "4 As at 2.454", "bader_charge_e": 0.77}, {"element": "As", "neighbours_ang": "4 Ga at 2.454", "bader_charge_e": -0.77}]}, "run_times": ["r²SCAN relaxation of the perfect crystal, in the DFT code (2 atoms): 9 s on 8 vCPUs (AMD EPYC).", "a search of paths of slip on the learned potential PET-MAD (8 atoms): 17 s on 16 vCPUs (Intel Xeon).", "r²SCAN single points of the perfect crystal, in the DFT code (14 atoms): 35 s on 8 vCPUs (AMD EPYC).", "r²SCAN relaxations and single points along a slip, in the DFT code, 2 runs (14 atoms): 47 to 358 s each on 16 vCPUs (AMD EPYC).", "HSE06 single points on r²SCAN's structures, in the DFT code (14 atoms): 17 s on one H200.", "PBEsol search for the perfect crystal's volume, in the DFT code (2 atoms): 3 s on 8 vCPUs (AMD EPYC).", "PBEsol single points on r²SCAN's structures, in the DFT code (14 atoms): 56 s on 16 vCPUs (AMD EPYC).", "LDA search for the perfect crystal's volume, in the DFT code (2 atoms): 4 s on 8 vCPUs (AMD EPYC).", "LDA single points on r²SCAN's structures, in the DFT code (14 atoms): 54 s on 16 vCPUs (AMD EPYC)."]}